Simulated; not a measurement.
{"series": "Adsorption of CoCp(CO)2 on monoclinic HfO₂(-111)", "what_changes": "how the surface is ended", "about": "These values are gathered from the members' own records, and the series may have further members that aren't given here. A pair of members is compared in the methods that have both. The methods disagree on it if two put it in opposite orders, each by more than any stated margin, and it's otherwise too close to tell if one is within that margin. Signs are counted likewise. A percentage is null where the mean size is within the margin. Agreement between methods doesn't show that they're right.", "quantities": [{"quantity": "adsorption energy, in eV", "methods_and_checks": ["Plane-wave PAW DFT, with one adsorbate in a periodic slab's cell. A learned potential proposed the poses, r²SCAN+rVV10 relaxed the best, and the other functionals took its lowest structure, which they relaxed again on metals and left as it was elsewhere, so another form may be lower in them. Each value is for the lowest structure found in which the adsorbate stays whole, counted from the clean slab and the free adsorbate, and is negative for binding. A member that reacted in every start, or in effect in its lowest structure, is missing. Reactions weren't searched for and no barrier was calculated, so a member with no remark on a lower product may be only metastable too. Members can also differ in their cell, as each one's coverage shows, and unlike surfaces in their slab's thickness and in how fully they're ended."], "members": [{"member": "bare monoclinic HfO₂(-111)", "note": "0.8 per nm²; O bonded to the surface's Hf at 2.13 Å; its class is unchecked against measurements", "r²SCAN+rVV10": -1.62, "rev-vdW-DF2": -1.16, "RPBE-D3": -0.67, "HSE06-D3": -1.57, "ωB97M-V": -1.5}, {"member": "chlorinated monoclinic HfO₂(-111), with 2.3 terminal Cl and 6.9 bridging Cl per nm²", "note": "0.8 per nm²; no bond to the surface; its class is unchecked against measurements", "r²SCAN+rVV10": -0.57, "rev-vdW-DF2": -0.48, "RPBE-D3": -0.52, "HSE06-D3": -0.66, "ωB97M-V": -0.63}, {"member": "fluorinated monoclinic HfO₂(-111), with 18.3 F per nm²", "note": "0.8 per nm²; O bonded to the surface's Hf at 2.32 Å, with 2 Hf–F bonds of the slab opened; counted from a metastable form of the clean slab; its class is unchecked against measurements", "r²SCAN+rVV10": -0.95, "rev-vdW-DF2": -0.69, "RPBE-D3": -0.52, "HSE06-D3": -0.96, "ωB97M-V": -0.82}, {"member": "hydroxylated monoclinic HfO₂(-111), with 2.3 terminal OH and 2.3 bridging OH per nm²", "note": "0.8 per nm²; O bonded to the surface's Hf at 2.20 Å, with 1 Hf–O and 1 O–H bonds of the slab opened; its class is unchecked against measurements", "r²SCAN+rVV10": -1.1, "rev-vdW-DF2": -0.7, "RPBE-D3": -0.27, "HSE06-D3": -1.03, "ωB97M-V": -0.99}, {"member": "hydroxylated monoclinic HfO₂(-111), with 2.3 terminal OH, 2.3 bridging OH and 2.3 H₂O per nm²", "note": "0.8 per nm²; O bonded to the surface's Hf at 2.54 Å; its class is unchecked against measurements", "r²SCAN+rVV10": -0.85, "rev-vdW-DF2": -0.63, "RPBE-D3": -0.64, "HSE06-D3": -0.83, "ωB97M-V": -0.82}], "agreement": {"margin": 0.05, "all methods": {"on_each_member's_sign": {"agree": 5, "disagree": 0}, "on_each_pair's_order": {"agree": 4, "disagree": 4, "too_close_to_tell": 2}}, "rev-vdW-DF2 against r²SCAN+rVV10": {"on_each_member's_sign": {"agree": 5, "disagree": 0}, "on_each_pair's_order": {"agree": 9, "disagree": 0, "too_close_to_tell": 1}, "mean_difference": 0.286, "mean_absolute_difference_as_percent_of_the_mean_size": 28.1, "mean_absolute_difference_in_changes_between_members_as_percent_of_their_mean_size": 39.1}, "RPBE-D3 against r²SCAN+rVV10": {"on_each_member's_sign": {"agree": 5, "disagree": 0}, "on_each_pair's_order": {"agree": 4, "disagree": 4, "too_close_to_tell": 2}, "mean_difference": 0.494, "mean_absolute_difference_as_percent_of_the_mean_size": 48.5, "mean_absolute_difference_in_changes_between_members_as_percent_of_their_mean_size": 103.0}, "HSE06-D3 against r²SCAN+rVV10": {"on_each_member's_sign": {"agree": 5, "disagree": 0}, "on_each_pair's_order": {"agree": 10, "disagree": 0}, "mean_difference": 0.008, "mean_absolute_difference_as_percent_of_the_mean_size": 4.7, "mean_absolute_difference_in_changes_between_members_as_percent_of_their_mean_size": 16.2}, "ωB97M-V against r²SCAN+rVV10": {"on_each_member's_sign": {"agree": 5, "disagree": 0}, "on_each_pair's_order": {"agree": 9, "disagree": 0, "too_close_to_tell": 1}, "mean_difference": 0.066, "mean_absolute_difference_as_percent_of_the_mean_size": 8.8, "mean_absolute_difference_in_changes_between_members_as_percent_of_their_mean_size": 20.0}}}]}